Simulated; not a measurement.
{"series": "Ordered monolayers: R = undec-10-enyl; bare Ru(0001); 5.29 molecules per nm²", "what_changes": "the head", "about": "These values are gathered from the members' own records, and the series may have further members that aren't given here. A pair of members is compared in the methods that have both. The methods disagree on it if two put it in opposite orders, each by more than any stated margin, and it's otherwise too close to tell if one is within that margin. Signs are counted likewise. A percentage is null where the mean size is within the margin. Agreement between methods doesn't show that they're right.", "quantities": [{"quantity": "the energy of the equation, per molecule, in eV", "methods_and_checks": ["Plane-wave PAW DFT in VASP 6.6.1, at 0 K with no vibrations. rev-vdW-DF2 relaxed the structures, and r²SCAN+rVV10, optB88-vdW and BEEF-vdW are single points on those. These calculations missed our marks against measured monolayers, as their changes of work function are off by 69 to 87%, mostly too negative, and their energies are unchecked. A second, harder search of 55 random layers found a packing over 0.1 eV lower for 3 of them, by up to 0.3 eV (16%). It moved their changes of work function, which depend strongly on the packing, by about 0.14 eV (12%) on average, and by up to 1.6 eV."], "members": [{"member": "R–COOH → RCOO* + ½ H₂", "rev-vdW-DF2": -2.07, "r²SCAN+rVV10": -2.23, "optB88-vdW": -2.51, "BEEF-vdW": -1.72}, {"member": "R–SH → RS* + ½ H₂", "rev-vdW-DF2": -2.93, "r²SCAN+rVV10": -3.09, "optB88-vdW": -3.15, "BEEF-vdW": -2.47}], "agreement": {"margin": 0.1, "all methods": {"on_each_member's_sign": {"agree": 2, "disagree": 0}, "on_each_pair's_order": {"agree": 1, "disagree": 0}}, "r²SCAN+rVV10 against rev-vdW-DF2": {"on_each_member's_sign": {"agree": 2, "disagree": 0}, "on_each_pair's_order": {"agree": 1, "disagree": 0}, "mean_difference": -0.16, "mean_absolute_difference_as_percent_of_the_mean_size": 6.4, "mean_absolute_difference_in_changes_between_members_as_percent_of_their_mean_size": 0.0}, "optB88-vdW against rev-vdW-DF2": {"on_each_member's_sign": {"agree": 2, "disagree": 0}, "on_each_pair's_order": {"agree": 1, "disagree": 0}, "mean_difference": -0.33, "mean_absolute_difference_as_percent_of_the_mean_size": 13.2, "mean_absolute_difference_in_changes_between_members_as_percent_of_their_mean_size": 25.6}, "BEEF-vdW against rev-vdW-DF2": {"on_each_member's_sign": {"agree": 2, "disagree": 0}, "on_each_pair's_order": {"agree": 1, "disagree": 0}, "mean_difference": 0.405, "mean_absolute_difference_as_percent_of_the_mean_size": 16.2, "mean_absolute_difference_in_changes_between_members_as_percent_of_their_mean_size": 12.8}}}, {"quantity": "the change of work function, in eV", "methods_and_checks": ["Plane-wave PAW DFT in VASP 6.6.1, at 0 K with no vibrations. rev-vdW-DF2 relaxed the structures, and r²SCAN+rVV10, optB88-vdW and BEEF-vdW are single points on those. These calculations missed our marks against measured monolayers, as their changes of work function are off by 69 to 87%, mostly too negative, and their energies are unchecked. A second, harder search of 55 random layers found a packing over 0.1 eV lower for 3 of them, by up to 0.3 eV (16%). It moved their changes of work function, which depend strongly on the packing, by about 0.14 eV (12%) on average, and by up to 1.6 eV."], "members": [{"member": "R–COOH → RCOO* + ½ H₂", "rev-vdW-DF2": -1.53, "r²SCAN+rVV10": -1.51, "optB88-vdW": -1.47, "BEEF-vdW": -1.32}, {"member": "R–SH → RS* + ½ H₂", "rev-vdW-DF2": -2.07, "r²SCAN+rVV10": -2.03, "optB88-vdW": -2.01, "BEEF-vdW": -1.86}], "agreement": {"margin": 0.3, "all methods": {"on_each_member's_sign": {"agree": 2, "disagree": 0}, "on_each_pair's_order": {"agree": 1, "disagree": 0}}, "r²SCAN+rVV10 against rev-vdW-DF2": {"on_each_member's_sign": {"agree": 2, "disagree": 0}, "on_each_pair's_order": {"agree": 1, "disagree": 0}, "mean_difference": 0.03, "mean_absolute_difference_as_percent_of_the_mean_size": 1.7, "mean_absolute_difference_in_changes_between_members_as_percent_of_their_mean_size": 3.7}, "optB88-vdW against rev-vdW-DF2": {"on_each_member's_sign": {"agree": 2, "disagree": 0}, "on_each_pair's_order": {"agree": 1, "disagree": 0}, "mean_difference": 0.06, "mean_absolute_difference_as_percent_of_the_mean_size": 3.3, "mean_absolute_difference_in_changes_between_members_as_percent_of_their_mean_size": 0.0}, "BEEF-vdW against rev-vdW-DF2": {"on_each_member's_sign": {"agree": 2, "disagree": 0}, "on_each_pair's_order": {"agree": 1, "disagree": 0}, "mean_difference": 0.21, "mean_absolute_difference_as_percent_of_the_mean_size": 11.7, "mean_absolute_difference_in_changes_between_members_as_percent_of_their_mean_size": 0.0}}}]}